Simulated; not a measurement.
{"reaction": "InCp + HBr → InBr + CpH", "what": "Protolysis in the gas: the Br of HBr takes the place of Cp on In, and that leaves with its H.", "abbreviations": {"CpH": "cyclopentadiene, C5H6", "Cp": "cyclopentadienyl, C5H5"}, "about": "One reaction of two uncharged molecules in the gas. The first is a precursor for atomic layer or chemical vapour deposition, a fragment of one or the product of its earlier exchanges, and the other a co-reactant, etchant, by-product or radical that it may meet. Such reactions run where doses overlap, and are only analogues of those on a surface. The reaction was listed by rule, so the same pair may react faster in another way, and its molecules may never have been made. Each is taken as a monomer, though some, such as BH3 and many of Al's, dimerise. Formulas show which atoms are joined, and no multiple bonds.", "method": {"program": "PySCF 2.15.1, in Gaussian basis sets with density fitting. Elements beyond Kr have scalar-relativistic core potentials, and lighter ones no relativity.", "search": "The learned potential OrbMol-v2 searched each molecule's shapes, conformers and spins. It sought the path from random guesses with the bonds half made, and by drawing the free molecules together, and followed each saddle down on both sides. Isomers of one complex are taken to interconvert freely.", "structures": "The lowest few forms of each molecule and the lowest path's saddles were relaxed in ωB97X-D3(BJ), in def2-TZVP with def2-SVP on C and H. So were that path's intermediates, and the reactants' complex and the deepest one where the potential binds them by over 34 kJ/mol, in one whole spin. That functional also gave the harmonic vibrations (by finite differences), the dipoles, the Mayer bond orders and the Hirshfeld charges, whose free atoms are spherical, spin-restricted Hartree–Fock ones.", "energies": "Single points on those structures in def2-TZVPD, with no counterpoise correction. ωB97M-V is the main method, and each molecule has the spin that is lowest in it. Open shells are unrestricted, and so is a singlet saddle, pair's complex or molecule with a partly filled d shell, where ωB97X-D3(BJ) finds that lower. Those states were tested for stability only in that functional, from which the others start. The d⁰ molecules of Cr, Ru and Os were tested too, unless a doubt says otherwise, but are taken as open shells only where all four functionals prefer that by 8 kJ/mol or more, since exact exchange favours it. Other singlet molecules are restricted and untested. r²SCAN has no exact exchange, and usually puts barriers too low. Spin–orbit coupling is left out, but for the levels of free O, OH and halogen atoms, which are from separate first-order PBE0 runs in our DFT code.", "CCSD(T)": "On restricted Hartree–Fock orbitals with a frozen core, in def2-TZVPP, plus MP2's change on going to def2-QZVPP. It isn't extrapolated to a complete basis. Transition metals' outer s and p shells, and the d shells of Ga to Br and In to I, are correlated in these valence bases with no counterpoise correction, which overbinds their saddles and complexes (by up to 26 kJ/mol, or 39%, in a few tests in MP2).", "thermal_terms": "Ideal gases at 1 bar, of rigid rotors with unscaled harmonic vibrations, each in one conformer. The entropy of modes under about 100 cm⁻¹ is damped by Grimme's formula. All the methods share these terms.", "rates": "Transition-state theory from the free reactants over each saddle, with Eckart's tunnelling. That is in series with their meeting, as hard spheres 5 Å across, and with the products' parting, by detailed balance with such a meeting (or for a single product, with its falling apart at kT/h). They're forward rates, in the limit of high pressure, with any complex in a steady state. An error of 10 kJ/mol changes one eightfold at 300 °C. The shared entropies' error can be tenfold too, and isn't in the spread."}, "known_errors": ["Against measurements on small molecules, ωB97M-V missed three of our five marks. Its reaction enthalpies are off by 7 kJ/mol on average (8%) in 27 cases with no transition metal, which passed, and by 20 (24%) in 14 with one, which missed. Its 16 rates of abstraction are off threefold on average, which passed. Its 12 other rates are off twentyfold, and their changes between like cases by 106%, which missed. The worst are its only two of transition metals: Ti(NMe2)4 with NH3 is ten million times too slow, for no known reason, and Fe(CO)4 with H2, which changes spin, 20,000 times too fast. Its 20 activation energies are off by 7 kJ/mol (42%), which missed. In that order CCSD(T), which lacks that Ti case, is off by 6%, 16%, elevenfold, eightfold and 21%. Four more cases have no calculated rate. Nearly all the rates are of silanes and germanes, and none is of Mo, W, Ru, Rh or Ir, nor of an exchange between centres, a silylation, an addition to an oxo or a transfer of O.", "In 47 random cases with a rate, most of them small, a separate search from other random starts gave one over ten times higher in 1 (2%), by 300,000 times, and over ten times lower in 2.", "DFT refines only the potential's lowest saddle for a stage, unless that fails. "], "molecules": {"InCp": {"spin": "singlet", "reacting_bonds": ["In–C 2.59 Å, order 0.27; summed over that group's 5 donor atoms, 1.35"], "charges_e": ["In +0.23"], "dipole_D": 0.81, "symmetry_number": 5}, "HBr": {"spin": "singlet", "reacting_bonds": ["H–Br 1.42 Å, order 0.99"], "dipole_D": 0.95, "symmetry_number": 1}, "InBr": {"spin": "singlet", "reacting_bonds": ["In–Br 2.53 Å, order 0.94"], "charges_e": ["In +0.34"], "dipole_D": 3.44, "symmetry_number": 1}, "CpH": {"spin": "singlet", "reacting_bonds": ["H–C 1.11 Å, order 0.92"], "dipole_D": 0.49, "symmetry_number": 2}}, "reaction_enthalpy_at_298_K_kJ_mol": {"ωB97M-V": -42.7, "PW6B95-D3(BJ)": -38.9, "PBE0-D3(BJ)": -44.0, "r²SCAN-D4": -39.1, "CCSD(T)": -32.3, "range": "11.7 kJ/mol, 30% of their mean size", "signs": "agree"}, "of_which_zero_point_kJ_mol": 11.6, "reaction_entropy_at_298_K_J_mol_K": 22.7, "ωB97M-V_reaction_free_energy_at_1_bar_kJ_mol": {"100 °C": -51.1, "200 °C": -53.2, "300 °C": -55.0, "400 °C": -56.7}, "paths": [{"whole_spin": "singlet", "tries": 216, "path": "The lowest found. A lower one may exist.", "stages": [{"saddle_between": "the reactants' complex and the products' complex, by descents in DFT", "imaginary_mode_cm-1": "945i", "enthalpy_over_the_free_reactants_at_298_K_kJ_mol": {"ωB97M-V": 39.1, "PW6B95-D3(BJ)": 27.2, "PBE0-D3(BJ)": 14.3, "r²SCAN-D4": 12.4, "CCSD(T)": 38.4, "range": "26.7 kJ/mol, 102% of their mean size", "signs": "agree"}, "of_which_zero_point_kJ_mol": -3.6, "entropy_at_298_K_J_mol_K": -126.3, "parting": ["In–C 2.81 Å, order 0.17; summed over that group's 5 donor atoms, 0.81", "H–Br 1.61 Å, order 0.60"], "forming": ["In–Br 3.07 Å, order 0.26", "H–C 1.57 Å, order 0.29"], "charge_on_the_first_reactants_atoms_e": 0.13, "structure_Å": "In 0.00 0.00 0.00; C 0.08 -0.92 -2.82; H 0.39 -1.79 -3.41; C 0.82 0.32 -2.78; H 1.88 0.42 -2.99; C -0.07 1.35 -2.46; H 0.18 2.41 -2.35; C -1.39 0.79 -2.32; H -2.30 1.34 -2.07; C -1.30 -0.59 -2.54; H -2.13 -1.30 -2.54; Br 1.15 -2.80 -0.49; H 0.61 -1.86 -1.68"}], "lowest_complexes_found": [{"what": "the products' complex", "enthalpy_over_the_free_reactants_at_298_K_kJ_mol": {"ωB97M-V": -75.1, "PW6B95-D3(BJ)": -73.7, "PBE0-D3(BJ)": -78.9, "r²SCAN-D4": -71.2, "range": "7.7 kJ/mol, 10% of their mean size", "signs": "agree"}, "entropy_at_298_K_J_mol_K": -112.1, "parting": ["In–C 3.16 Å, order 0.07; summed over that group's 5 donor atoms, 0.24", "H–Br 5.37 Å, order 0.00"], "forming": ["In–Br 2.57 Å, order 0.85", "H–C 1.11 Å, order 0.92"], "charge_on_the_first_reactants_atoms_e": 0.3}]}], "rates": {"°C": [100, 200, 300, 400], "log10_rate_constant_cm3_per_molecule_and_s": {"ωB97M-V": [-18.3, -17.2, -16.4, -15.8], "PW6B95-D3(BJ)": [-16.6, -15.8, -15.3, -14.9], "PBE0-D3(BJ)": [-14.8, -14.4, -14.1, -13.9], "r²SCAN-D4": [-14.6, -14.2, -13.9, -13.7], "CCSD(T)": [-18.2, -17.1, -16.3, -15.7], "range": [3.7, 3.0, 2.5, 2.1]}, "ωB97M-V_log10_chance_per_collision": [-8.8, -7.7, -6.9, -6.4], "ωB97M-V_limited_at_300_°C_by": "a saddle", "ωB97M-V_tunnelling_factor_at_the_highest_saddle": [1.8, 1.5, 1.3, 1.2]}, "run_times": ["search over shapes, conformers and spins, with the learned potential OrbMol-v2, 4 runs (2 to 11 atoms): 8 to 26 s each on 4 vCPUs (AMD EPYC).", "ωB97X-D3(BJ) relaxations and vibrations, and single points in four functionals, in PySCF, 4 runs (2 to 11 atoms): 10 to 326 s each on 4 vCPUs (AMD EPYC).", "search for a reaction's path, with the learned potential OrbMol-v2, 2 runs (13 atoms): 211 to 865 s each on 16 vCPUs (AMD EPYC, Intel Xeon).", "ωB97X-D3(BJ) saddle search and vibrations, and single points in four functionals, in PySCF (13 atoms): 1,379 s on 8 vCPUs (AMD EPYC).", "ωB97X-D3(BJ) relaxation of a complex, its vibrations, and single points in four functionals, in PySCF (13 atoms): 615 s on 8 vCPUs (AMD EPYC).", "CCSD(T) in a triple-zeta basis, and MP2 in that and a quadruple-zeta one, in PySCF, 2 runs (11 to 13 atoms): 624 to 2,361 s each on 16 vCPUs (AMD EPYC, Intel Xeon).", "CCSD(T) in a triple-zeta basis, and MP2 in that and a quadruple-zeta one, in PySCF, 2 runs (2 atoms): 6 to 20 s each on 4 vCPUs (AMD EPYC).", "CCSD(T) in a triple-zeta basis, and MP2 in that and a quadruple-zeta one, in PySCF (11 atoms): 295 s on 8 vCPUs (AMD EPYC)."]}